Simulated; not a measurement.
{"formula": "La5Ni2Ga3", "space_group": "Cmcm", "property": "orbital make-up of the electronic states", "method": {"name": "r²SCAN, with Löwdin's projections of the states", "program": "our DFT code", "known_error": "In our tests on 61 crystals, our DFT code and VASP agreed within 0.05 eV on a centre and 1 point on a share nine times in ten, but another choice of orbitals often changes a share by 10 to 60% of itself, and typically moves a centre by 0.1 eV, or by 0.3 for an early metal's d and 0.7 for a metal's p."}, "notes": ["Our DFT code projects the states on free atoms' orbitals, made orthogonal by Löwdin's method, and our own script averages over energy, so counts and shares are approximate.", "A shell's centre is the mean energy of the middle 80% of its filled states, over all its element's atoms, and its marks are the means around their 10% and 90% points. Its count includes its share of the bonds, so a formally empty shell has one too.", "Energies are from the Fermi level, and states are counted down to −12 eV, or −17 for La 5d, Ga 4s and Ga 4p. A shell may have gaps between its marks, so its centre is a mean and needn't be a level. Weight in a distant band can pull a mark far out, and the centre too.", "Densities of states are of both spins, and are converged to about 5%, except beside narrow peaks and in dips. Those at the Fermi level are averaged over about 0.1 eV, so beside a steep edge they take in its tail.", "The rest of the states lies in shells that aren't named, such as most elements' outer s, or in no orbital, as between the atoms. Most metals' empty p shells aren't projected on, so their neighbours' counts and shares take in part of that weight.", "The d shell of La is wide enough to take in part of the neighbours' states, so its weight in the filled states and at the Fermi level can be too high.", "The f shell of La is empty in the free atom, so its count is mixed in from other states, and its weight in the filled states and at the Fermi level depends much on the projection."], "values": {"filled_shells": {"La 5d": {"electrons_per_atom": 2.2, "centre_eV": -1.66, "lower_mark_eV": -5.0, "upper_mark_eV": -0.2}, "La 4f": {"electrons_per_atom": 0.2, "centre_eV": -1.18, "lower_mark_eV": -3.3, "upper_mark_eV": -0.1}, "Ni 3d": {"electrons_per_atom": 8.8, "centre_eV": -2.04, "lower_mark_eV": -2.8, "upper_mark_eV": -1.1}, "Ga 4s": {"electrons_per_atom": 1.2, "centre_eV": -6.24, "lower_mark_eV": -7.0, "upper_mark_eV": -4.0}, "Ga 4p": {"electrons_per_atom": 2.2, "centre_eV": -1.68, "lower_mark_eV": -3.2, "upper_mark_eV": -0.3}}, "states_at_the_fermi_level_per_eV_per_atom": 0.85, "mean_states_per_eV_per_atom_in_ranges_from_the_fermi_level": {"−1.5 to 0 eV": 0.89, "−0.3 to 0 eV": 0.9, "0 to 0.3 eV": 0.67, "0 to 1.5 eV": 0.94}, "shares_at_the_fermi_level_percent": {"La 5d": 57, "Ga 4p": 16, "Ni 3d": 13, "La 4f": 6, "Ga 4s": 1, "the rest": 8}, "states_at_the_fermi_level_per_eV_per_atom_of_its_element": {"La 5d": 0.97, "La 4f": 0.1, "Ni 3d": 0.55, "Ga 4s": 0.021, "Ga 4p": 0.45}}, "structure": {"cell": {"a": 14.131, "b": 6.825, "c": 10.329}, "sites": [["La", "4c", 0, 0.1089, 0.25], ["La", "8e", 0.375, 0, 0], ["La", "8g", 0.2117, 0.7628, 0.25], ["Ni", "8f", 0, 0.1658, 0.5627], ["Ga", "4c", 0, 0.6096, 0.25], ["Ga", "8e", 0.149, 0, 0]], "relaxed_in": "r²SCAN", "starting_structure": "a guess, made by putting other elements into another crystal's structure, and relaxing or resizing it with learned potentials"}, "ground_state": {"method": "r²SCAN", "program": "our DFT code", "energy_above_hull_meV_per_atom": 0, "magnetic_order": "none"}, "notes_on_the_results": {"notes": ["Within 1.5 eV of the Fermi level the density of states, per eV and atom and averaged over about 0.1 eV, is highest (1.17) at +0.95 eV. Within 1.5 eV of the Fermi level it is lowest (0.65) at +0.15 eV."]}, "run_times": {"this_property": ["Our DFT code, r²SCAN single point with density of states (20 atoms, 144 k-points, 847-point k-mesh for the density of states): 94 s on 16 vCPUs (AMD EPYC)."]}}